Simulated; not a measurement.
{"material": "R-3m YOF(0001) on P-3m1 Ge₂Sb₂Te₅(0001)", "family": "junctions of semiconductors and insulators", "design": {"substrate": "Ge2Sb2Te5", "film": "YOF", "fit": 1}, "method": "One abrupt interface between two stoichiometric slabs in vacuum, at 0 K, with the film strained to the substrate. Indices are on the axes of each space group's standard setting. Each crystal was relaxed beforehand in r²SCAN+rVV10 in VASP. The learned potential PET-MAD ranked its faces and endings, and with D3 chose the arrangement, and but for magnetic metals and some other magnets set the film's thinning and inner displacements and each slab's far face, which DFT holds as they are. r²SCAN+rVV10 in our DFT code (PAW, 480 eV, dipole correction) relaxed up to 6 Å on each side of the interface, and the same atoms of each slab alone, for up to three pairs of endings. The values are those of the pair with the highest work of separation less the cost of its two cuts, which is the potential's less what the bare slabs gain in DFT. Band edges are those of the unstrained bulk crystals in HSE06, plus any spin–orbit shift from r²SCAN in VASP, lined up by the atoms' potentials in each slab's middle, and followed to the interface along any field there.", "check_against_measurements": {"summary": "The valence offsets were compared with published measurements on 103 pairs, whatever face was measured, and the conduction offsets on 40, many of them derived from measured gaps. They were 0.91 and 0.93 eV off (root mean square). Half of the valence offsets were within 0.38 eV, but 19 missed by over 1 eV, and the worst by 3.9 eV. Sorted afterwards, those with a face that is said to be made neutral by a partly filled plane, or with a warning of a field, did no better than predicting no change, and those with a gap of over 6 eV were about 1.2 eV off. The work and the dipole are unchecked. About a fifth of the library was added after this comparison: most of its magnets, ordered alloys and semimetals, every crystal of over 24 atoms, and those with Pr, Nd or a noble gas.", "properties": {"valence offset": {"bar": "missed, with a mean error in a change of 0.92 eV, against a bar of 0.35 and 1.76 for predicting no change", "least_change_taken_as_resolved": "0.95 eV"}, "conduction offset": {"bar": "missed, with a mean error in a change of 0.70 eV, against a bar of 0.35 and 1.42 for predicting no change", "least_change_taken_as_resolved": "0.95 eV"}}}, "known_limit": "Our DFT code often warns that a k-mesh, which is shifted off Γ, lacks the crystal's symmetry. For 107 bulk crystals with that warning, the HSE06 gaps were within 0.1 eV of VASP's. Its effect on the slabs is untested.", "warnings": ["Spin–orbit coupling may close or invert Ge₂Sb₂Te₅'s gap, which these edges don't allow for, so they may be out by a few tenths of an eV.", "Ge₂Sb₂Te₅ is a small ordered cell, which stands for a crystal whose mixed atoms are usually disordered. Its gap and band edges may differ from a random one's by a few tenths of an eV.", "Nothing tests how far the two crystals would react in time, or whether this interface could be grown. Other faces, endings or oxygen contents can give very different values."], "substrate": {"formula": "Ge2Sb2Te5", "space_group": "P-3m1", "lattice_lengths_A": [4.243, 4.243, 17.33], "face": "(0001)", "cells_in_the_ending": 1, "outer_planes_before_relaxing": "Te, Sb at 1.7 Å", "on_the_relaxed_bare_face": "each element's outermost atom lies at a depth of 0.0 Å for Te, 1.7 Å for Sb and 5.4 Å for Ge", "hse06_gap_eV": 0.33, "r2scan_rvv10_gap_without_spin_orbit_coupling_eV": 0.37, "spin_orbit_coupling_included": true, "bare_ionisation_energy_eV": 4.66, "bare_electron_affinity_eV": 4.33}, "film": {"formula": "YOF", "space_group": "R-3m", "lattice_lengths_A": [3.786, 3.786, 18.832], "face": "(0001)", "cells_in_the_ending": 1, "outer_planes_before_relaxing": "F, Y at 1.0 Å, O at 1.6 Å", "on_the_relaxed_bare_face": "each element's outermost atom lies at a depth of 0.0 Å for F, 1.1 Å for Y and 1.7 Å for O", "note": "The lattice lengths are the unstrained crystal's, and the bare levels the strained film's.", "hse06_gap_eV": 6.66, "r2scan_rvv10_gap_without_spin_orbit_coupling_eV": 5.47, "spin_orbit_coupling_included": true, "bare_ionisation_energy_eV": 7.69, "bare_electron_affinity_eV": 1.03}, "fit": "4 cells of YOF(0001) on 3 of Ge₂Sb₂Te₅(0001), with [11-20] along [1-100], in 46.8 Å² and 126 atoms; the film is strained by −2.9% and −2.9% in the plane and +3.1% along its normal", "values": {"valence_offset_eV": -2.98, "conduction_offset_eV": 3.35, "work_of_separation_J_per_m2": 0.23, "shortest_distance_across_A": 3.2, "interface_dipole_eV": 0.05, "alignment": "straddling (type I), with the lower conduction edge in Ge₂Sb₂Te₅ and the higher valence edge in Ge₂Sb₂Te₅"}, "standard_errors": {}, "definitions": {"valence_offset_eV": "The film's valence edge less the substrate's.", "conduction_offset_eV": "The film's conduction edge less the substrate's.", "work_of_separation_J_per_m2": "The energy to part the interface into two relaxed slabs, with the film still strained.", "shortest_distance_across_A": "The shortest distance between an atom of the substrate and one of the film.", "interface_dipole_eV": "How far joining raises the film's levels against the substrate's, from where a common vacuum level puts them."}, "search": ["the learned potential PET-MAD, with D3's dispersion, relaxed 32 placings, and has a work of separation of 0.27 J/m² for this one", "Ge₂Sb₂Te₅ ends, before relaxing and in one cell of its face, in Te, Sb at 1.7 Å", "YOF ends, before relaxing and in one cell of its face, in F, Y at 1.0 Å, O at 1.6 Å"], "other_endings": [], "bonding": "shortest distance across 3.20 Å (F–Te, the film's atom first); contacts within 1.17 times their covalent radii and 0.7 Å of both atoms' shortest: none", "structure": {"cell_A": [[0.0, 7.35, 0.0], [-6.365, -3.675, 0.0], [0.0, 0.0, 67.2]], "symbols": "Te Sb Te Ge Te Ge Te Sb Te Te Sb Te Ge Te Ge Te Sb Te Te Sb Te Ge Te Ge Te Sb Te Te Sb Te Ge Te Ge Te Sb Te Te Sb Te Ge Te Ge Te Sb Te Te Sb Te Ge Te Ge Te Sb Te F Y O O Y F F Y O O Y F F Y O O Y F F Y O O Y F F Y O O Y F F Y O O Y F F Y O O Y F F Y O O Y F F Y O O Y F F Y O O Y F F Y O O Y F F Y O O Y F", "substrate_atoms": 54, "positions_from_the_learned_potential_A": [[-2.12, 1.23, 7.25], [-4.24, 0.0, 8.96], [-4.24, 2.45, 10.98], [-2.12, 1.22, 12.64], [-4.24, -0.0, 14.36], [-4.24, 2.45, 16.07], [-2.12, 1.22, 17.73], [-4.24, -0.0, 19.76], [-4.24, 2.45, 21.46], [-2.12, 1.22, 24.58], [-4.24, -0.0, 26.28], [-4.24, 2.45, 28.31], [-2.12, 1.22, 29.97], [-4.24, -0.0, 31.69], [-4.24, 2.45, 33.4], [-2.11, 1.23, 35.04], [-4.25, 0.0, 37.06], [-4.25, 2.43, 38.76], [-4.24, -2.45, 7.25], [-6.36, -3.67, 8.96], [-6.36, -1.22, 10.98], [-4.24, -2.45, 12.64], [0.0, 0.0, 14.36], [0.0, 2.45, 16.07], [-4.24, -2.45, 17.73], [0.0, 0.0, 19.76], [0.0, 2.45, 21.46], [-4.24, -2.45, 24.58], [0.0, 0.0, 26.28], [0.0, 2.45, 28.31], [-4.24, -2.45, 29.97], [0.0, 0.0, 31.69], [0.0, 2.45, 33.4], [-4.25, 4.89, 35.05], [-6.36, 3.67, 37.07], [-6.34, -1.19, 38.76], [-6.36, 1.23, 7.25], [-2.12, 3.68, 8.96], [-2.12, -1.22, 10.98], [-6.36, 1.22, 12.64], [-2.12, 3.67, 14.36], [-2.12, 6.12, 16.07], [-6.36, 1.22, 17.73], [-2.12, 3.67, 19.76], [-2.12, 6.12, 21.46], [-6.36, 1.22, 24.58], [-2.12, 3.67, 26.28], [-2.12, 6.12, 28.31], [-6.36, 1.22, 29.97], [-2.12, 3.67, 31.69], [-2.12, 6.12, 33.4], [-0.01, 4.92, 35.05], [-2.13, 3.68, 37.07], [-2.15, -1.22, 38.77], [-5.91, -0.06, 59.95], [-0.61, 5.45, 58.82], [-1.67, 3.62, 58.21], [-0.61, 5.45, 56.52], [-1.67, -0.06, 55.91], [-5.91, -0.06, 54.81], [-4.85, 1.78, 53.45], [-5.91, -0.06, 52.35], [-0.61, 5.45, 51.75], [-5.91, -0.06, 50.03], [-0.61, 5.45, 49.43], [-1.67, 3.62, 48.34], [-0.61, 5.45, 46.94], [-1.67, -0.06, 45.86], [-5.91, -0.06, 45.24], [-4.85, 1.77, 43.55], [-5.91, -0.06, 42.95], [-0.58, 5.45, 41.8], [-5.91, 3.62, 59.95], [-0.61, 1.78, 58.82], [-1.67, -0.06, 58.21], [-0.61, 1.78, 56.52], [-1.67, 3.62, 55.91], [-5.91, 3.62, 54.81], [-4.85, -1.9, 53.45], [-5.91, 3.62, 52.35], [-0.61, 1.78, 51.75], [-5.91, 3.62, 50.03], [-0.61, 1.78, 49.43], [-1.67, -0.06, 48.34], [-0.61, 1.78, 46.94], [-1.67, 3.62, 45.86], [-5.91, 3.61, 45.24], [-4.85, -1.9, 43.54], [-5.91, 3.61, 42.96], [-0.62, 1.75, 41.82], [-2.73, 1.78, 59.95], [-3.79, 3.62, 58.82], [-4.85, 1.78, 58.21], [-3.79, 3.62, 56.52], [-4.85, -1.9, 55.91], [-2.73, 1.78, 54.81], [-1.67, 3.62, 53.45], [-2.73, 1.78, 52.35], [-3.79, 3.62, 51.75], [-2.73, 1.78, 50.03], [-3.79, 3.62, 49.43], [-4.85, 1.78, 48.34], [-3.79, 3.61, 46.94], [-4.85, -1.9, 45.86], [-2.73, 1.78, 45.24], [-1.67, 3.62, 43.54], [-2.73, 1.77, 42.96], [-3.79, 3.63, 41.81], [-2.73, 5.46, 59.95], [-3.79, -0.06, 58.82], [-4.85, -1.9, 58.21], [-3.79, -0.06, 56.52], [-4.85, 1.78, 55.91], [-2.73, 5.45, 54.81], [-1.67, -0.06, 53.45], [-2.73, 5.45, 52.35], [-3.79, -0.06, 51.75], [-2.73, 5.45, 50.03], [-3.79, -0.06, 49.43], [-4.85, -1.9, 48.34], [-3.79, -0.06, 46.94], [-4.85, 1.78, 45.86], [-2.73, 5.45, 45.24], [-1.67, -0.07, 43.55], [-2.73, 5.45, 42.94], [-3.8, -0.05, 41.8]], "relaxed_positions_A": [[-2.12, 1.23, 7.25], [-4.24, 0.0, 8.96], [-4.24, 2.45, 10.98], [-2.12, 1.22, 12.64], [-4.24, 0.0, 14.36], [-4.24, 2.45, 16.07], [-2.12, 1.22, 17.73], [-4.24, 0.0, 19.76], [-4.24, 2.45, 21.46], [-2.12, 1.22, 24.58], [-4.24, 0.0, 26.28], [-4.24, 2.45, 28.31], [-2.12, 1.22, 29.97], [-4.24, 0.0, 31.69], [-4.24, 2.45, 33.4], [-2.11, 1.23, 35.07], [-4.24, 0.0, 37.11], [-4.24, 2.42, 38.8], [-4.24, -2.45, 7.25], [-6.36, -3.67, 8.96], [-6.36, -1.22, 10.98], [-4.24, -2.45, 12.64], [0.0, 0.0, 14.36], [0.0, 2.45, 16.07], [-4.24, -2.45, 17.73], [0.0, 0.0, 19.76], [0.0, 2.45, 21.46], [-4.24, -2.45, 24.58], [0.0, 0.0, 26.28], [0.0, 2.45, 28.31], [-4.24, -2.45, 29.97], [0.0, 0.0, 31.69], [0.0, 2.45, 33.4], [-4.25, 4.89, 35.08], [-6.36, 3.67, 37.09], [-6.34, -1.2, 38.79], [-6.36, 1.23, 7.25], [-2.12, 3.68, 8.96], [-2.12, -1.22, 10.98], [-6.36, 1.22, 12.64], [-2.12, 3.67, 14.36], [-2.12, 6.12, 16.07], [-6.36, 1.22, 17.73], [-2.12, 3.67, 19.76], [-2.12, 6.12, 21.46], [-6.36, 1.22, 24.58], [-2.12, 3.67, 26.28], [-2.12, 6.12, 28.31], [-6.36, 1.22, 29.97], [-2.12, 3.67, 31.69], [-2.12, 6.12, 33.4], [-0.01, 4.91, 35.08], [-2.12, 3.68, 37.1], [-2.14, -1.22, 38.81], [-5.91, -0.06, 59.91], [-0.61, 5.45, 58.79], [-1.67, 3.61, 58.17], [-0.61, 5.45, 56.48], [-1.67, -0.06, 55.88], [-5.92, -0.06, 54.77], [-4.86, 1.78, 53.41], [-5.92, -0.06, 52.32], [-0.61, 5.45, 51.72], [-5.92, -0.06, 49.99], [-0.61, 5.45, 49.4], [-1.67, 3.61, 48.3], [-0.61, 5.45, 46.93], [-1.67, -0.06, 45.84], [-5.92, -0.06, 45.23], [-4.85, 1.78, 43.55], [-5.91, -0.06, 42.93], [-0.59, 5.45, 41.82], [-5.91, 3.62, 59.91], [-0.61, 1.78, 58.79], [-1.67, -0.06, 58.17], [-0.61, 1.78, 56.48], [-1.67, 3.61, 55.88], [-5.92, 3.61, 54.77], [-4.86, -1.9, 53.41], [-5.92, 3.61, 52.32], [-0.61, 1.78, 51.72], [-5.92, 3.61, 49.99], [-0.61, 1.78, 49.4], [-1.67, -0.06, 48.3], [-0.61, 1.78, 46.93], [-1.67, 3.61, 45.83], [-5.92, 3.61, 45.23], [-4.85, -1.9, 43.54], [-5.92, 3.61, 42.94], [-0.63, 1.75, 41.84], [-2.73, 1.78, 59.91], [-3.79, 3.61, 58.79], [-4.85, 1.78, 58.17], [-3.79, 3.61, 56.48], [-4.86, -1.9, 55.88], [-2.73, 1.78, 54.77], [-1.67, 3.61, 53.41], [-2.73, 1.78, 52.32], [-3.79, 3.61, 51.72], [-2.73, 1.78, 49.99], [-3.79, 3.61, 49.4], [-4.85, 1.78, 48.3], [-3.79, 3.61, 46.93], [-4.85, -1.9, 45.83], [-2.73, 1.78, 45.23], [-1.67, 3.62, 43.54], [-2.73, 1.77, 42.94], [-3.79, 3.63, 41.83], [-2.73, 5.45, 59.91], [-3.79, -0.06, 58.79], [-4.85, -1.9, 58.17], [-3.79, -0.06, 56.48], [-4.86, 1.78, 55.88], [-2.73, 5.45, 54.77], [-1.67, -0.06, 53.41], [-2.73, 5.45, 52.32], [-3.79, -0.06, 51.72], [-2.73, 5.45, 49.99], [-3.79, -0.06, 49.4], [-4.85, -1.9, 48.3], [-3.79, -0.06, 46.93], [-4.85, 1.78, 45.84], [-2.73, 5.45, 45.23], [-1.68, -0.07, 43.55], [-2.73, 5.45, 42.93], [-3.8, -0.05, 41.81]], "largest_force_eV_per_A": 0.048}, "notes_on_the_results": {"warnings": ["In the slab of YOF, the elements' potentials have shifted from the bulk's by amounts that differ by 0.31 eV, and their mean places its edges."]}, "run_times": ["structure search with the learned potential PET-MAD and D3 (126 atoms): 221 s on 16 vCPUs (AMD EPYC).", "r²SCAN+rVV10 potentials and edges of a bulk crystal in our DFT code, 2 runs (6 to 9 atoms): 9 to 11 s each on 16 vCPUs (AMD EPYC).", "HSE06 band edges of a bulk crystal in our DFT code, 2 runs (6 to 9 atoms): 9 to 17 s each on 16 vCPUs (AMD EPYC).", "r²SCAN+rVV10 relaxation of a slab in our DFT code, 3 runs (54 to 126 atoms): 101 to 1,857 s each on 16 vCPUs (Intel Xeon).", "r²SCAN+rVV10 single point of a slab in our DFT code, 3 runs (54 to 126 atoms): 69 to 483 s each on 16 vCPUs (Intel Xeon)."]}